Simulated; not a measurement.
{"series": "Pairs of C on a site of N with a defect on a site of N in zinc-blende BN, at the charge +1", "what_changes": "the partner", "about": "These values are gathered from the members' own records, and the series may have further members that aren't given here. A pair of members is compared in the methods that have both. The methods disagree on it if two put it in opposite orders, each by more than any stated margin, and it's otherwise too close to tell if one is within that margin. Signs are counted likewise. A percentage is null where the mean size is within the margin. Agreement between methods doesn't show that they're right.", "quantities": [{"quantity": "the relaxation volume with the Fermi level tied to the conduction band's edge, in Å³", "methods_and_checks": ["Plane-wave PAW DFT, from supercells' stresses, with each method on its own lattice. Against measurements, and as a share of their mean size, HSE06 missed the volumes of 12 dopants in Si, Ge, GaAs and diamond by 20% on average, the pressure shifts of 16 levels in Si, Ge, GaAs and InP by 19%, and the traceless dipoles of 6 defects in Si and diamond by 26%, with every clear sign right. Most of those levels' shifts are largely the band's own. No other host was checked, and so no oxide or nitride."], "members": [{"member": "C on a site of N", "HSE06": 5.1, "DD-r²SCAN": 5.4, "r²SCAN": 4.6}, {"member": "O on a site of N", "HSE06": 3.0, "DD-r²SCAN": 3.2, "r²SCAN": 3.0}, {"member": "S on a site of N", "HSE06": 11.4, "DD-r²SCAN": 11.6, "r²SCAN": 11.6}, {"member": "a vacancy of N", "HSE06": 4.1, "DD-r²SCAN": 4.2, "r²SCAN": 4.2}], "agreement": {"margin": 0.7, "all methods": {"on_each_member's_sign": {"agree": 4, "disagree": 0}, "on_each_pair's_order": {"agree": 5, "disagree": 0, "too_close_to_tell": 1}}, "DD-r²SCAN against HSE06": {"on_each_member's_sign": {"agree": 4, "disagree": 0}, "on_each_pair's_order": {"agree": 6, "disagree": 0}, "mean_difference": 0.2, "mean_absolute_difference_as_percent_of_the_mean_size": 3.4, "mean_absolute_difference_in_changes_between_members_as_percent_of_their_mean_size": 2.3}, "r²SCAN against HSE06": {"on_each_member's_sign": {"agree": 4, "disagree": 0}, "on_each_pair's_order": {"agree": 5, "disagree": 0, "too_close_to_tell": 1}, "mean_difference": -0.05, "mean_absolute_difference_as_percent_of_the_mean_size": 3.4, "mean_absolute_difference_in_changes_between_members_as_percent_of_their_mean_size": 8.4}}}]}